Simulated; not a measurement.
{"material": "P6₃mc GaN(10-10) on I4₁/amd GdVO₄(110)", "family": "junctions of semiconductors and insulators", "design": {"substrate": "GdVO4", "film": "GaN", "fit": 1}, "method": "One abrupt interface between two stoichiometric slabs in vacuum, at 0 K, with the film strained to the substrate. Indices are on the axes of each space group's standard setting. Each crystal was relaxed beforehand in r²SCAN+rVV10 in VASP. The learned potential PET-MAD ranked its faces and endings, and with D3 chose the arrangement, and but for magnetic metals and some other magnets set the film's thinning and inner displacements and each slab's far face, which DFT holds as they are. r²SCAN+rVV10 in our DFT code (PAW, 480 eV, dipole correction) relaxed up to 6 Å on each side of the interface, and the same atoms of each slab alone, for up to three pairs of endings. The values are those of the pair with the highest work of separation less the cost of its two cuts, which is the potential's less what the bare slabs gain in DFT. Band edges are those of the unstrained bulk crystals in HSE06, plus any spin–orbit shift from r²SCAN in VASP, lined up by the atoms' potentials in each slab's middle, and followed to the interface along any field there.", "check_against_measurements": {"summary": "The valence offsets were compared with published measurements on 103 pairs, whatever face was measured, and the conduction offsets on 40, many of them derived from measured gaps. They were 0.91 and 0.93 eV off (root mean square). Half of the valence offsets were within 0.38 eV, but 19 missed by over 1 eV, and the worst by 3.9 eV. Sorted afterwards, those with a face that is said to be made neutral by a partly filled plane, or with a warning of a field, did no better than predicting no change, and those with a gap of over 6 eV were about 1.2 eV off. The work and the dipole are unchecked. About a fifth of the library was added after this comparison: most of its magnets, ordered alloys and semimetals, every crystal of over 24 atoms, and those with Pr, Nd or a noble gas.", "properties": {"valence offset": {"bar": "missed, with a mean error in a change of 0.92 eV, against a bar of 0.35 and 1.76 for predicting no change", "least_change_taken_as_resolved": "0.95 eV"}, "conduction offset": {"bar": "missed, with a mean error in a change of 0.70 eV, against a bar of 0.35 and 1.42 for predicting no change", "least_change_taken_as_resolved": "0.95 eV"}}}, "known_limit": "Where our DFT code holds a lanthanide's 4f shell in the core, it uses pslibrary's PAW files with an added f projector. That projector was set by agreement with VASP, so a repeat in VASP isn't wholly independent.", "warnings": ["The 4f electrons of Gd are held in the core, as for a trivalent atom, by pslibrary's PAW files with an added f projector that was set by agreement with VASP.", "Nothing tests how far the two crystals would react in time, or whether this interface could be grown. Other faces, endings or oxygen contents can give very different values."], "substrate": {"formula": "GdVO4", "space_group": "I4_1/amd", "lattice_lengths_A": [7.159, 7.159, 6.317], "face": "(110)", "cells_in_the_ending": 1, "outer_planes_before_relaxing": "O₂, GdV at 0.9 Å, O₂ at 1.9 Å, O₂ at 2.5 Å", "on_the_relaxed_bare_face": "each element's outermost atom lies at a depth of 0.0 Å for O, 0.9 Å for V and 1.1 Å for Gd", "hse06_gap_eV": 4.46, "r2scan_rvv10_gap_without_spin_orbit_coupling_eV": 3.31, "spin_orbit_coupling_included": true, "bare_ionisation_energy_eV": 8.73, "bare_electron_affinity_eV": 4.27}, "film": {"formula": "GaN", "space_group": "P6_3mc", "lattice_lengths_A": [3.182, 3.182, 5.183], "face": "(10-10)", "cells_in_the_ending": 1, "outer_planes_before_relaxing": "GaN, GaN at 0.9 Å, GaN at 2.8 Å", "on_the_relaxed_bare_face": "each element's outermost atom lies at a depth of 0.0 Å for N and 0.3 Å for Ga", "note": "The lattice lengths are the unstrained crystal's, and the bare levels the strained film's.", "hse06_gap_eV": 3.2, "r2scan_rvv10_gap_without_spin_orbit_coupling_eV": 2.32, "spin_orbit_coupling_included": true, "bare_ionisation_energy_eV": 6.53, "bare_electron_affinity_eV": 3.33}, "fit": "2 cells of GaN(10-10) on 1 of GdVO₄(110), with [1-213] along [1-1-1], in 32.0 Å² and 104 atoms; the film is strained by −0.8% and −2.3% in the plane and +1.0% along its normal", "values": {"valence_offset_eV": 1.41, "conduction_offset_eV": 0.15, "work_of_separation_J_per_m2": 1.02, "shortest_distance_across_A": 1.87, "interface_dipole_eV": -0.78, "alignment": "staggered (type II), with the lower conduction edge in GdVO₄ and the higher valence edge in GaN"}, "standard_errors": {}, "definitions": {"valence_offset_eV": "The film's valence edge less the substrate's.", "conduction_offset_eV": "The film's conduction edge less the substrate's.", "work_of_separation_J_per_m2": "The energy to part the interface into two relaxed slabs, with the film still strained.", "shortest_distance_across_A": "The shortest distance between an atom of the substrate and one of the film.", "interface_dipole_eV": "How far joining raises the film's levels against the substrate's, from where a common vacuum level puts them."}, "search": ["the learned potential PET-MAD, with D3's dispersion, relaxed 32 placings, and has a work of separation of 1.07 J/m² for this one", "GdVO₄ ends, before relaxing and in one cell of its face, in O₂, GdV at 0.9 Å, O₂ at 1.9 Å, O₂ at 2.5 Å", "GaN ends, before relaxing and in one cell of its face, in GaN, GaN at 0.9 Å, GaN at 2.8 Å", "the potential has no spin, and was given Y in place of Gd"], "other_endings": [], "bonding": "shortest distance across 1.87 Å (Ga–O, the film's atom first); contacts within 1.17 times their covalent radii and 0.7 Å of both atoms' shortest: Ga–O 3.1 per nm² at 1.87 Å, N–V 3.1 per nm² at 2.14 Å, N–Gd 3.1 per nm² at 2.42 Å", "structure": {"cell_A": [[5.967, 0.0, 0.0], [-2.623, 5.359, 0.0], [0.0, 0.0, 51.84]], "symbols": "O O Gd V O O O O Gd V O O O O Gd V O O O O Gd V O O O O Gd V O O O O Gd V O O O O Gd V O O O O Gd V O O Ga N Ga N Ga N Ga N Ga N Ga N Ga N Ga N Ga N Ga N Ga N Ga N Ga N Ga N Ga N Ga N Ga N Ga N Ga N Ga N Ga N Ga N Ga N Ga N Ga N Ga N Ga N Ga N", "substrate_atoms": 48, "positions_from_the_learned_potential_A": [[4.64, 1.23, 6.72], [-1.29, 4.13, 6.72], [2.98, 0.0, 7.82], [-1.31, 2.68, 7.59], [3.22, 2.31, 8.54], [0.12, 3.05, 8.55], [1.38, 0.43, 9.29], [1.96, 4.94, 9.29], [1.67, 2.68, 10.15], [-0.0, 0.0, 10.2], [-0.2, 1.41, 11.12], [3.54, 3.94, 11.12], [0.55, 3.94, 11.75], [2.79, 1.42, 11.75], [-1.31, 2.68, 12.67], [2.98, -0.0, 12.67], [-1.01, 4.93, 13.61], [4.35, 0.43, 13.61], [3.04, 3.11, 14.28], [0.3, 2.25, 14.28], [0.0, 0.0, 15.21], [1.67, 2.68, 15.21], [1.46, 4.1, 16.14], [1.88, 1.26, 16.14], [4.87, 1.26, 16.81], [-1.52, 4.1, 16.81], [2.98, -0.0, 17.74], [-1.31, 2.68, 17.74], [3.29, 2.25, 18.67], [0.06, 3.11, 18.67], [1.37, 0.43, 19.34], [1.98, 4.93, 19.34], [1.67, 2.68, 20.27], [0.0, -0.0, 20.27], [-0.2, 1.42, 21.22], [3.55, 3.93, 21.18], [0.63, 3.94, 21.85], [2.79, 1.43, 21.83], [4.64, 2.68, 22.79], [2.99, 0.0, 22.74], [-1.07, 4.87, 23.53], [4.29, 0.5, 23.72], [2.99, 3.31, 24.55], [0.24, 2.24, 24.41], [0.12, 0.11, 25.05], [1.63, 2.73, 25.42], [0.7, 4.15, 26.02], [2.06, 1.1, 25.69], [0.64, 1.77, 44.84], [-0.88, 2.71, 45.12], [-0.53, 4.36, 44.27], [0.47, 0.01, 44.18], [1.6, 3.03, 42.29], [-0.03, 4.05, 42.35], [2.93, 0.34, 41.42], [1.29, 1.36, 41.4], [0.78, 1.68, 39.56], [-0.86, 2.7, 39.56], [-0.53, 4.36, 38.62], [0.45, 0.02, 38.62], [1.61, 3.02, 36.78], [-0.02, 4.04, 36.78], [2.93, 0.34, 35.84], [1.29, 1.36, 35.83], [0.78, 1.68, 33.99], [-0.86, 2.7, 34.0], [-0.53, 4.36, 33.06], [0.45, 0.02, 33.05], [1.62, 3.01, 31.2], [-0.01, 4.04, 31.23], [2.91, 0.35, 30.34], [1.27, 1.36, 30.26], [0.77, 1.61, 28.38], [-0.82, 2.71, 28.39], [-0.47, 4.42, 27.45], [-2.18, 5.32, 27.44], [2.31, 4.45, 44.84], [3.42, 0.03, 45.12], [3.77, 1.68, 44.27], [2.14, 2.69, 44.18], [-0.07, 0.35, 42.29], [4.26, 1.37, 42.35], [-1.36, 3.02, 41.42], [2.97, 4.04, 41.4], [2.45, 4.36, 39.56], [3.43, 0.02, 39.56], [3.76, 1.68, 38.62], [2.12, 2.7, 38.62], [-0.06, 0.34, 36.78], [4.27, 1.36, 36.78], [-1.37, 3.02, 35.84], [2.96, 4.04, 35.83], [2.45, 4.36, 33.99], [3.43, 0.02, 34.0], [3.76, 1.68, 33.06], [2.12, 2.7, 33.05], [-0.06, 0.34, 31.21], [4.28, 1.37, 31.22], [-1.35, 3.04, 30.28], [2.97, 4.04, 30.28], [2.46, 4.38, 28.42], [3.45, 0.03, 28.52], [3.65, 1.74, 27.8], [2.12, 2.72, 27.55]], "relaxed_positions_A": [[4.64, 1.23, 6.72], [-1.29, 4.13, 6.72], [2.98, 0.0, 7.82], [-1.31, 2.68, 7.59], [3.22, 2.31, 8.54], [0.12, 3.05, 8.55], [1.38, 0.43, 9.29], [1.96, 4.94, 9.29], [1.67, 2.68, 10.15], [-0.0, 0.0, 10.2], [-0.2, 1.41, 11.12], [3.54, 3.94, 11.12], [0.55, 3.94, 11.75], [2.79, 1.42, 11.75], [-1.31, 2.68, 12.67], [2.98, 0.0, 12.67], [-1.01, 4.93, 13.61], [4.35, 0.43, 13.61], [3.04, 3.11, 14.28], [0.3, 2.25, 14.28], [0.0, 0.0, 15.21], [1.67, 2.68, 15.21], [1.46, 4.1, 16.14], [1.88, 1.26, 16.14], [4.87, 1.26, 16.81], [-1.52, 4.1, 16.81], [2.98, 0.0, 17.74], [-1.31, 2.68, 17.74], [3.29, 2.25, 18.67], [0.06, 3.11, 18.67], [1.37, 0.43, 19.34], [1.98, 4.93, 19.34], [1.67, 2.68, 20.27], [0.0, 0.0, 20.27], [-0.2, 1.41, 21.22], [3.56, 3.93, 21.18], [0.63, 3.93, 21.89], [2.79, 1.41, 21.84], [4.64, 2.68, 22.83], [2.98, 0.0, 22.77], [-1.08, 4.88, 23.55], [4.29, 0.5, 23.75], [2.99, 3.29, 24.58], [0.22, 2.25, 24.5], [0.1, 0.1, 25.13], [1.65, 2.73, 25.5], [0.72, 4.17, 26.06], [2.1, 1.09, 25.73], [0.64, 1.77, 44.88], [-0.87, 2.72, 45.17], [-0.52, 4.36, 44.31], [0.47, 0.02, 44.22], [1.6, 3.04, 42.33], [-0.03, 4.05, 42.39], [2.94, 0.34, 41.46], [1.3, 1.36, 41.44], [0.78, 1.68, 39.6], [-0.86, 2.71, 39.61], [-0.53, 4.36, 38.67], [0.46, 0.03, 38.66], [1.62, 3.02, 36.82], [-0.02, 4.05, 36.82], [2.93, 0.34, 35.88], [1.29, 1.37, 35.88], [0.78, 1.68, 34.04], [-0.86, 2.71, 34.04], [-0.53, 4.36, 33.1], [0.46, 0.03, 33.1], [1.63, 3.02, 31.25], [-0.01, 4.04, 31.26], [2.91, 0.35, 30.38], [1.28, 1.37, 30.31], [0.78, 1.62, 28.42], [-0.82, 2.71, 28.42], [-0.45, 4.42, 27.49], [-2.17, 5.32, 27.51], [2.31, 4.45, 44.88], [3.42, 0.04, 45.17], [3.77, 1.68, 44.31], [2.15, 2.7, 44.22], [-0.07, 0.36, 42.33], [4.27, 1.37, 42.39], [-1.36, 3.02, 41.46], [2.97, 4.04, 41.44], [2.45, 4.36, 39.6], [3.44, 0.03, 39.61], [3.77, 1.68, 38.67], [2.13, 2.71, 38.66], [-0.05, 0.34, 36.82], [4.28, 1.37, 36.82], [-1.36, 3.02, 35.88], [2.96, 4.05, 35.88], [2.45, 4.36, 34.04], [3.44, 0.03, 34.04], [3.77, 1.68, 33.1], [2.13, 2.71, 33.1], [-0.06, 0.34, 31.25], [4.28, 1.38, 31.26], [-1.35, 3.04, 30.31], [2.98, 4.04, 30.32], [2.46, 4.38, 28.46], [3.46, 0.04, 28.56], [3.65, 1.73, 27.79], [2.12, 2.72, 27.59]], "largest_force_eV_per_A": 0.068}, "run_times": ["structure search with the learned potential PET-MAD and D3 (104 atoms): 188 s on 16 vCPUs (AMD EPYC).", "r²SCAN+rVV10 potentials and edges of a bulk crystal in our DFT code (12 atoms): 6 s on 16 vCPUs (AMD EPYC).", "HSE06 band edges of a bulk crystal in our DFT code (12 atoms): 31 s on 16 vCPUs (AMD EPYC).", "r²SCAN+rVV10 potentials and edges of a bulk crystal in our DFT code (4 atoms): 6 s on 16 vCPUs (Intel Xeon).", "HSE06 band edges of a bulk crystal in our DFT code (4 atoms): 9 s on 16 vCPUs (Intel Xeon).", "r²SCAN+rVV10 relaxation of a slab in our DFT code, 2 runs (48 to 104 atoms): 238 to 2,397 s each on 16 vCPUs (Intel Xeon).", "r²SCAN+rVV10 single point of a slab in our DFT code, 2 runs (48 to 104 atoms): 69 to 1,511 s each on 16 vCPUs (Intel Xeon).", "r²SCAN+rVV10 relaxation of a slab in our DFT code (56 atoms): 54 s on 16 vCPUs (Intel Xeon).", "r²SCAN+rVV10 single point of a slab in our DFT code (56 atoms): 45 s on 16 vCPUs (Intel Xeon)."]}